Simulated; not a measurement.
{"formula": "Sc3Au2Ga3", "space_group": "Cmcm", "property": "orbital make-up of the electronic states", "method": {"name": "r²SCAN, with Löwdin's projections of the states", "program": "our DFT code", "known_error": "In our tests on 61 crystals, our DFT code and VASP agreed within 0.05 eV on a centre and 1 point on a share nine times in ten, but another choice of orbitals often changes a share by 10 to 60% of itself, and typically moves a centre by 0.1 eV, or by 0.3 for an early metal's d and 0.7 for a metal's p."}, "notes": ["Our DFT code projects the states on free atoms' orbitals, made orthogonal by Löwdin's method, and our own script averages over energy, so counts and shares are approximate.", "A shell's centre is the mean energy of the middle 80% of its filled states, over all its element's atoms, and its marks are the means around their 10% and 90% points. Its count includes its share of the bonds, so a formally empty shell has one too.", "Energies are from the Fermi level, and states are counted down to −12 eV, or −17 for Sc 3d, Ga 4s and Ga 4p. A shell may have gaps between its marks, so its centre is a mean and needn't be a level. Weight in a distant band can pull a mark far out, and the centre too.", "Densities of states are of both spins, and are converged to about 5%, except beside narrow peaks and in dips. Those at the Fermi level are averaged over about 0.1 eV, so beside a steep edge they take in its tail.", "The rest of the states lies in shells that aren't named, such as most elements' outer s, or in no orbital, as between the atoms. Most metals' empty p shells aren't projected on, so their neighbours' counts and shares take in part of that weight.", "The d shell of Sc is wide enough to take in part of the neighbours' states, so its weight in the filled states and at the Fermi level can be too high.", "These states are calculated without spin–orbit coupling, which would split Au 5d."], "structure": {"cell": {"a": 4.249, "b": 10.166, "c": 13.924}, "sites": [["Sc", "4c", 0, 0.1529, 0.25], ["Sc", "8f", 0, 0.4171, 0.1116], ["Au", "8f", 0, 0.2939, 0.6071], ["Ga", "4c", 0, 0.8702, 0.25], ["Ga", "8f", 0, 0.1119, 0.0368]], "relaxed_in": "r²SCAN", "starting_structure": "a guess, made by putting other elements into a known structure and scaling its cell"}, "values": {"filled_shells": {"Sc 3d": {"electrons_per_atom": 1.8, "centre_eV": -1.88, "lower_mark_eV": -6.1, "upper_mark_eV": -0.2}, "Au 5d": {"electrons_per_atom": 9.5, "centre_eV": -5.46, "lower_mark_eV": -6.4, "upper_mark_eV": -4.3}, "Ga 4s": {"electrons_per_atom": 1.2, "centre_eV": -6.74, "lower_mark_eV": -9.2, "upper_mark_eV": -2.4}, "Ga 4p": {"electrons_per_atom": 2.7, "centre_eV": -2.76, "lower_mark_eV": -6.7, "upper_mark_eV": -0.5}}, "states_at_the_fermi_level_per_eV_per_atom": 0.47, "mean_states_per_eV_per_atom_in_ranges_from_the_fermi_level": {"−1.5 to 0 eV": 0.58, "−0.3 to 0 eV": 0.5, "0 to 0.3 eV": 0.44, "0 to 1.5 eV": 0.62}, "shares_at_the_fermi_level_percent": {"Sc 3d": 61, "Ga 4p": 26, "Au 5d": 5, "Ga 4s": 1, "the rest": 8}, "states_at_the_fermi_level_per_eV_per_atom_of_its_element": {"Sc 3d": 0.75, "Au 5d": 0.088, "Ga 4s": 0.016, "Ga 4p": 0.32}}, "ground_state": {"method": "r²SCAN", "program": "our DFT code", "energy_above_hull_meV_per_atom": 15, "magnetic_order": "none"}, "notes_on_the_results": {"notes": ["Within 1.5 eV of the Fermi level the density of states, per eV and atom and averaged over about 0.1 eV, is highest (0.87) at +0.50 eV. It stays above half of that from +0.33 to +1.03 eV. Within 1.5 eV of the Fermi level it is lowest (0.41) at +1.15 eV."]}, "run_times": {"this_property": ["Our DFT code, r²SCAN single point with density of states (16 atoms, 243 k-points, 1,445-point k-mesh for the density of states): 79 s on 16 vCPUs (Intel Xeon)."]}}